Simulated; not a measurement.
{"property": "local vibrational modes of a defect", "host": "polar orthorhombic HfO₂", "formula": "HfO2", "defect": "an interstitial H paired with an interstitial O", "symbol": "H_i–O_i", "charge": "-1", "space_group_of_the_host": "Pca2_1", "series": ["Local modes of an interstitial H paired with another defect, in polar orthorhombic HfO₂", "Local modes of H_i–O_i in polar orthorhombic HfO₂, by charge", "Local modes of H_i–O_i(-1) across hosts"], "method": "Every value is calculated by DFT, and not measured, in the plane-wave PAW program VASP 6.6.1, and is in the meta-GGA r²SCAN unless it's under another method's name. The cell has 96 sites, on the lattice of r²SCAN in our DFT code, with one mean-value k-point, a cutoff of 500 eV and the PAW files H_GW, Hf_sv_GW and O_GW_new. Its charge has a uniform background, and its forces no correction for that. Each run began with a rough one in PBEsol, from neutral atoms, whose mismatch in charge can set off a BRMIX warning there. The form and spin that it starts from were the lowest at this charge in HSE06, in a search of many sites, shapes and spins in our DFT code, on an earlier build, in which this charge is stable for some Fermi levels. That leaves out states whose carrier spreads into the host's bands. Such a search misses a lower form in about 4% of cases. r²SCAN relaxed that start, and moved each light atom (H#2 and O#1) by ±0.02 Å along three axes. The other force constants began as the perfect supercell's in r²SCAN, with guessed springs for new bonds. Those that a local mode needs were then calculated, by further moves along it, until at least 95% of it lay along calculated moves. That analysis is by our own code. To compare methods, the screened hybrid HSE06 and the GGAs PBEsol and RPBE were each set to relax the defect in that cell, and to move it there along the highest of those modes, up to three (only the highest of a degenerate set), allowing for a small change in their shape. All keep that one lattice. Each method's own would change its values. A stretch's anharmonic levels solve Schrödinger's equation on r²SCAN's curve along that mode alone. That leaves out its coupling to bends, rotation and the neighbours' own motion, which matters most for H between two atoms or in a strong hydrogen bond. There is no dispersion term, spin–orbit coupling, temperature or zero-point expansion of the lattice.", "lab_check": "For modes of H, r²SCAN passed a check against 43 measured lines, mostly stretches, in Si, Ge, III–V and II–VI compounds and oxides. Taking the anharmonic fundamental where one is given, it was 3.3% off on average and 12% at worst, and its changes between defects in one host were 15% off, with the right sign in all 61 that were over 3%. Ten of those stretches have only a harmonic value, which was 5% too high on average. With the same anharmonic shifts, HSE06 was about 4% off (mostly too high), PBEsol 6% (mostly too low) and RPBE 3%. For modes of heavier atoms, r²SCAN passed a check against 45 measured lines in semiconductors, with none in an oxide. It found no mode for one. Its harmonic values of the rest were 2.0% off on average and 9% at worst, and its changes between defects in one host were 8% off, with the right sign in 269 of the 270 that were over 3%. HSE06 was about 2% off, and PBEsol and RPBE 3 to 4% too low. Over both H and heavier atoms, 45 isotope shifts were 4.6% off. Most of the measured lines were read in abstracts, reviews and tables, and no mode in a gap of the host's bands was among them.", "known_error": "In 95 defects in oxides, nitrides and other crystals with wide gaps, a cell of about twice this size changed local modes by 0.5% on average and 2.6% at most, but for one that relaxed otherwise. A 2×2×2 k-mesh changed those of about 120 defects by 0.2% on average and 3% at most. Harder PAW files at 950 eV changed 115 defects' modes by 0.5% on average and 7% at most. Moving every atom changed three defects' by at most 0.2%. A mode near a band's edge can count as local in one cell and not in another, and one can be missed if it's weakly localised, above all in a gap, or if it lies mostly on a displaced neighbour. Under 1,000 cm⁻¹ HSE06's values, which come from its forces, are now and then rough. ", "definitions": "A local mode here lies outside the perfect crystal's phonon bands (over 1% above their top, or in a gap and 2.5% clear of them), and has at least 30% of its kinetic energy on the light atoms and their neighbours. The defect's other atoms may have modes of their own, which are given apart, and only where they were calculated and lie over 2% above the bands. The point group is that of the atoms within about 3 Å of the defect, to 0.05 Å. Modes that it makes degenerate are given as one, at their mean, since the cell's shape and its k-points can split them, and can lower the point group too. Wavenumbers are harmonic unless they're called anharmonic, and are for each element's commonest isotope. Whether a mode shows in infrared absorption or Raman scattering isn't calculated. A light atom's force constants and own wavenumbers are with every other atom held, along its three principal axes, and aren't lines of a spectrum. Its quartiles are those of the wavenumbers among which its kinetic energy along that axis is shared once all atoms move. Inside the host's bands these are rough, since they rest mostly on the perfect crystal's force constants, and are no sharp lines. A small v is a vacancy.", "notes": ["RPBE has no values, as by our test it relaxed to another structure, or put the unpaired electrons elsewhere."], "structure_in_r²SCAN": {"shape": "One O lies between the sites, with 3 Hf at 2.05 to 2.16 Å and 5 O at 2.34 to 2.65 Å. One O lies between the sites, with 1 H at 0.98 Å, 3 Hf at 2.13 to 2.34 Å and 5 O at 2.34 to 2.70 Å. One H lies between the sites, with 1 O at 0.98 Å. A 3-fold site of O is empty, 1.20 Å from the O, 1.20 Å from the O and 2.10 Å from the H.", "point_group": "C1", "atoms_Å": {"O#1": "0.000 0.000 0.000", "H#2": "0.487 0.409 -0.752", "O#3": "1.524 -0.182 -1.824", "Hf#4": "0.916 0.721 1.779", "Hf#5": "0.534 -1.869 -1.081", "O#6": "0.198 -1.180 2.013", "Hf#7": "-2.012 0.830 -0.869", "O#8": "-1.239 -0.853 -1.818", "O#9": "-0.932 2.198 0.228"}, "largest_force_left_eV/Å": 0.006}, "electrons_in_r²SCAN": {"net_spin_μB": 0, "least_gap_within_one_spin_at_the_k_point_eV": 4.76, "energies_of_other_net_spins_above_it_unrelaxed_eV": {"2 μB": 4.93}}, "top_of_the_host's_phonon_bands_in_r²SCAN": "786 cm⁻¹, from the force constants of a perfect cell of 144 sites. Those lack the long-range field of the longest longitudinal optical waves, which may lie higher, or in a gap. Without that field a gap among the optical bands can also close, and a mode in it then isn't listed.", "local_modes": [{"r²SCAN_wavenumber_cm⁻¹": 3278, "degeneracy": 1, "lies": "317% above the host's phonon bands", "motion": "It mainly stretches O#1–H#2.", "shares_of_its_kinetic_energy": {"H#2": 0.94, "O#1": 0.06}, "moves_for_a_longest_of_1": {"O#1": "-0.03 -0.03 0.05", "H#2": "0.46 0.50 -0.73"}, "changes_of_bonds_with_those_moves": {"O#1–H#2": 1.06, "H#2–Hf#5": 0.38, "H#2–Hf#7": 0.34}, "isotopes_in_r²SCAN": [{"change": "D in place of H at H#2", "wavenumber_cm⁻¹": 2385, "shift_cm⁻¹": -893.2, "ratio_of_H's_to_D's": 1.375}, {"change": "¹⁸O in place of ¹⁶O at O#1", "wavenumber_cm⁻¹": 3267, "shift_cm⁻¹": -10.3}], "anharmonic_in_r²SCAN": {"fundamental_cm⁻¹": "not given, as the stretch pulls on the neighbours too hard for one coordinate to describe it, which makes its harmonic value rough too", "change_in_O#1–H#2_in_Å_and_energy_in_eV": ["-0.264 2.885", "-0.132 0.473", "0.000 0.000", "0.132 0.235", "0.264 0.683", "0.396 1.138", "0.528 1.533"]}, "by_method_cm⁻¹": {"r²SCAN": 3278, "HSE06": 3407, "PBEsol": 2948}, "methods'_range_as_%_of_their_mean": 14.3}, {"r²SCAN_wavenumber_cm⁻¹": 1110, "degeneracy": 1, "lies": "41% above the host's phonon bands", "motion": "H#2 moves across its bond to O#1: a bend, or wag.", "shares_of_its_kinetic_energy": {"H#2": 0.94, "O#1": 0.05}, "moves_for_a_longest_of_1": {"O#1": "-0.02 -0.03 -0.05", "H#2": "0.44 0.60 0.66"}, "changes_of_bonds_with_those_moves": {"H#2–Hf#5": 0.69, "H#2–Hf#7": 0.36}, "isotopes_in_r²SCAN": [{"change": "D in place of H at H#2", "no_value": "It then mixes with other modes, or no longer counts as local."}, {"change": "¹⁸O in place of ¹⁶O at O#1", "wavenumber_cm⁻¹": 1107, "shift_cm⁻¹": -2.8}], "by_method_cm⁻¹": {"r²SCAN": 1110, "HSE06": 1118, "PBEsol": 1114}, "methods'_range_as_%_of_their_mean": 0.7}, {"r²SCAN_wavenumber_cm⁻¹": 912, "degeneracy": 1, "lies": "16% above the host's phonon bands", "motion": "H#2 moves across its bond to O#1: a bend, or wag.", "shares_of_its_kinetic_energy": {"H#2": 0.87, "O#1": 0.03}, "moves_for_a_longest_of_1": {"H#2": "0.77 -0.63 0.10"}, "changes_of_bonds_with_those_moves": {"H#2–Hf#5": -0.63, "H#2–Hf#7": 0.87}, "isotopes_in_r²SCAN": [{"change": "D in place of H at H#2", "no_value": "It then mixes with other modes, or no longer counts as local."}, {"change": "¹⁸O in place of ¹⁶O at O#1", "wavenumber_cm⁻¹": 910, "shift_cm⁻¹": -1.5}], "by_method_cm⁻¹": {"r²SCAN": 912, "HSE06": 926, "PBEsol": 919}, "methods'_range_as_%_of_their_mean": 1.6}], "light_atoms_in_r²SCAN": [{"atom": "H#2", "neighbours_Å": {"O#1": 0.985, "Hf#5": 2.302, "Hf#7": 2.537}, "nearest_N_O_or_F_that_it_faces": "O#3, at 1.60 Å from it and 2.38 Å from O#1, with an angle of 133° at the H", "principal_axes": [{"axis": "-0.46 -0.50 0.73", "force_constant_eV/Å²": 37.6, "own_wavenumber_cm⁻¹": 3186, "quartiles_cm⁻¹": [3280, 3280, 3280]}, {"axis": "0.45 0.59 0.68", "force_constant_eV/Å²": 4.37, "own_wavenumber_cm⁻¹": 1086, "quartiles_cm⁻¹": [1110, 1110, 1110]}, {"axis": "-0.77 0.64 -0.05", "force_constant_eV/Å²": 2.85, "own_wavenumber_cm⁻¹": 877, "quartiles_cm⁻¹": [910, 910, 910]}], "harmonic_zero_point_energy_saved_by_D_meV": 91}, {"atom": "O#1", "neighbours_Å": {"H#2": 0.985, "Hf#4": 2.127, "Hf#5": 2.224, "O#6": 2.342, "Hf#7": 2.344, "O#8": 2.36, "O#3": 2.383, "O#9": 2.398}, "principal_axes": [{"axis": "-0.41 -0.32 0.85", "force_constant_eV/Å²": 48.6, "own_wavenumber_cm⁻¹": 909, "quartiles_cm⁻¹": [310, 480, 630]}, {"axis": "0.44 0.75 0.50", "force_constant_eV/Å²": 19.5, "own_wavenumber_cm⁻¹": 576, "quartiles_cm⁻¹": [400, 520, 640]}, {"axis": "0.80 -0.58 0.17", "force_constant_eV/Å²": 11.3, "own_wavenumber_cm⁻¹": 438, "quartiles_cm⁻¹": [330, 380, 480]}]}], "bonds_by_method_Å": {"H#2···O#3": {"r²SCAN": 1.604, "HSE06": 1.621, "PBEsol": 1.538}, "O#1–H#2": {"r²SCAN": 0.985, "HSE06": 0.978, "PBEsol": 1.012}}, "host_crystal": {"primitive_cell_Å": ["0.0000 5.0301 0.0000", "0.0000 0.0000 5.0588", "5.2461 0.0000 0.0000"], "supercell_matrices": {"96 sites": [[0, 0, 2], [1, 2, 0], [-2, 0, 1]]}}, "run_times": ["r²SCAN relaxation, force constants and local modes, in VASP, in the small cell (98 atoms): 5,388 s on 32 vCPUs (AMD EPYC).", "HSE06 relaxation and displacements, in VASP, in the small cell (98 atoms): 8,753 s on 32 vCPUs (Intel Xeon).", "PBEsol relaxation and displacements, in VASP, in the small cell (98 atoms): 874 s on 16 vCPUs (AMD EPYC).", "RPBE relaxation and displacements, in VASP, in the small cell (98 atoms): 1,930 s on 16 vCPUs (AMD EPYC).", "r²SCAN single point at another spin, in VASP, in the small cell (98 atoms): 284 s on 32 vCPUs (AMD EPYC)."]}